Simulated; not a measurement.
{"formula": "BaAu6Sn2", "space_group": "P4/mmm", "property": "plasma frequency and Fermi velocity", "method": {"name": "r²SCAN", "program": "The DFT code and BoltzTraP2 26.3.1", "known_error": "In our tests on 28 metals, its plasma frequencies missed the measured ones by 13% in the median and were mostly too high, most of all in the magnets Fe and FeSn, at 1.7 and 2.6 times the measured."}, "notes": ["BoltzTraP2 interpolated the bands from 660 irreducible k-points. The sums over the Fermi surface are at 300 K, without spin–orbit coupling. The plasma frequency is Drude's, unscreened. All electrons are taken to have one mean free path λ, which isn't calculated. Correlations that make electrons heavier are left out."], "values": {"plasma_frequency_eV": 4.65, "rms_fermi_velocity_1e5_m_per_s": 8.35, "resistivity_times_mean_free_path_1e-16_ohm_m2": 19.6, "lowest_plasma_frequency_eV": 4.51, "highest_plasma_frequency_eV": 4.71, "resistivity_times_mean_free_path_along_best_axis_1e-16_ohm_m2": 19.0, "resistivity_times_mean_free_path_along_worst_axis_1e-16_ohm_m2": 21.1}, "structure": {"cell": {"a": 4.859, "c": 8.659}, "sites": [["Ba", "1a", 0, 0, 0], ["Au", "1b", 0, 0, 0.5], ["Au", "1d", 0.5, 0.5, 0.5], ["Au", "4i", 0, 0.5, 0.3184], ["Sn", "2h", 0.5, 0.5, 0.1689]], "relaxed_in": "r²SCAN", "starting_structure": "a guess, made by putting other elements into a known structure and scaling its cell"}, "ground_state": {"method": "r²SCAN", "program": "dft", "energy_above_hull_meV_per_atom": 52, "magnetic_order": "none"}, "notes_on_the_results": {"notes": ["The plasma frequency is 4.71 eV in the ab plane and 4.51 along c, with a root mean square of 4.65. On their own k-mesh, these sums have 0.27 states per eV and atom at the Fermi level.", "The resistivity times λ is 19.0 × 10⁻¹⁶ Ω m² in the ab plane and 21.1 along c, with a harmonic mean of 19.6."]}, "run_times": {"this_property": ["r²SCAN single point with band energies (9 atoms, 216 k-points, bands at 50 k-points): 16 s on 4 vCPUs (AMD EPYC).", "r²SCAN single point with band energies, 6 runs (9 atoms, 216 k-points): from 12 s (bands at 108 k-points) to 23 s (bands at 660 k-points) on 16 vCPUs (AMD EPYC), summing to 2.0 min.", "BoltzTraP2, band interpolation and Boltzmann transport, 4 runs (9 atoms, 6 bands): from 9 s (108 irreducible k-points) to 13 s (256 irreducible k-points) on 4 vCPUs (AMD EPYC), summing to 44 s.", "Together these used 37 vCPU-minutes."]}}